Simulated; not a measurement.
{"series": "Pairs of Mg on a site of Ga with a defect on a site of Ga in wurtzite GaN, at the charge 0", "what_changes": "the partner", "about": "These values are gathered from the members' own records, and the series may have further members that aren't given here. A pair of members is compared in the methods that have both. The methods disagree on it if two put it in opposite orders, each by more than any stated margin, and it's otherwise too close to tell if one is within that margin. Signs are counted likewise. A percentage is null where the mean size is within the margin. Agreement between methods doesn't show that they're right.", "quantities": [{"quantity": "the relaxation volume, in Å³", "methods_and_checks": ["Plane-wave PAW DFT, from supercells' stresses, with each method on its own lattice. Against measurements, and as a share of their mean size, HSE06 missed the volumes of 12 dopants in Si, Ge, GaAs and diamond by 20% on average, the pressure shifts of 16 levels in Si, Ge, GaAs and InP by 19%, and the traceless dipoles of 6 defects in Si and diamond by 26%, with every clear sign right. Most of those levels' shifts are largely the band's own. No other host was checked, and so no oxide or nitride."], "members": [{"member": "B on a site of Ga", "HSE06": -3.6, "DD-r²SCAN": -3.4, "r²SCAN": -3.9}, {"member": "Ca on a site of Ga", "HSE06": 14.3, "DD-r²SCAN": 14.3, "r²SCAN": 13.5}, {"member": "Cd on a site of Ga", "HSE06": 11.9, "DD-r²SCAN": 11.9, "r²SCAN": 11.0}, {"member": "Fe on a site of Ga", "HSE06": 2.9, "DD-r²SCAN": 3.1, "r²SCAN": 2.5}, {"member": "Ge on a site of Ga", "HSE06": 1.5, "DD-r²SCAN": 1.5, "r²SCAN": 1.7}, {"member": "Mn on a site of Ga", "HSE06": 2.1, "DD-r²SCAN": 2.4, "r²SCAN": 2.1}, {"member": "Si on a site of Ga", "HSE06": -2.8, "DD-r²SCAN": -2.6, "r²SCAN": -2.7}, {"member": "Sn on a site of Ga", "HSE06": 8.9, "DD-r²SCAN": 8.9, "r²SCAN": 9.2}, {"member": "Zn on a site of Ga", "HSE06": 5.0, "DD-r²SCAN": 5.0, "r²SCAN": 3.9}], "agreement": {"margin": 0.7, "all methods": {"on_each_member's_sign": {"agree": 9, "disagree": 0}, "on_each_pair's_order": {"agree": 34, "disagree": 0, "too_close_to_tell": 2}}, "DD-r²SCAN against HSE06": {"on_each_member's_sign": {"agree": 9, "disagree": 0}, "on_each_pair's_order": {"agree": 34, "disagree": 0, "too_close_to_tell": 2}, "mean_difference": 0.1, "mean_absolute_difference_as_percent_of_the_mean_size": 1.7, "mean_absolute_difference_in_changes_between_members_as_percent_of_their_mean_size": 1.8}, "r²SCAN against HSE06": {"on_each_member's_sign": {"agree": 9, "disagree": 0}, "on_each_pair's_order": {"agree": 34, "disagree": 0, "too_close_to_tell": 2}, "mean_difference": -0.322, "mean_absolute_difference_as_percent_of_the_mean_size": 7.7, "mean_absolute_difference_in_changes_between_members_as_percent_of_their_mean_size": 8.3}}}]}